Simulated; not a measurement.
{"formula": "Ti6Sn2S", "space_group": "P-62m", "property": "plasma frequency and Fermi velocity", "method": {"name": "r²SCAN", "program": "The DFT code and BoltzTraP2 26.3.1", "known_error": "In our tests on 28 metals, its plasma frequencies missed the measured ones by 13% in the median and were mostly too high, most of all in the magnets Fe and FeSn, at 1.7 and 2.6 times the measured."}, "notes": ["BoltzTraP2 interpolated the bands from 294 irreducible k-points. The sums over the Fermi surface are at 300 K, without spin–orbit coupling. The plasma frequency is Drude's, unscreened. All electrons are taken to have one mean free path λ, which isn't calculated. Correlations that make electrons heavier are left out."], "structure": {"cell": {"a": 7.236, "c": 3.411}, "sites": [["Ti", "3f", 0.2402, 0, 0], ["Ti", "3g", 0.6366, 0, 0.5], ["Sn", "2c", "1/3", "2/3", 0], ["S", "1b", 0, 0, 0.5]], "relaxed_in": "r²SCAN", "starting_structure": "a guess, made by putting other elements into another crystal's structure, and relaxing or resizing it with learned potentials"}, "values": {"plasma_frequency_eV": 2.43, "rms_fermi_velocity_1e5_m_per_s": 2.25, "resistivity_times_mean_free_path_1e-16_ohm_m2": 20.2, "lowest_plasma_frequency_eV": 1.63, "highest_plasma_frequency_eV": 3.53, "resistivity_times_mean_free_path_along_best_axis_1e-16_ohm_m2": 10.1, "resistivity_times_mean_free_path_along_worst_axis_1e-16_ohm_m2": 40.9}, "ground_state": {"method": "r²SCAN", "program": "dft", "energy_above_hull_meV_per_atom": 3, "magnetic_order": "none"}, "notes_on_the_results": {"notes": ["The plasma frequency is 1.63 eV in the ab plane and 3.53 along c, with a root mean square of 2.43. On their own k-mesh, these sums have 0.77 states per eV and atom at the Fermi level.", "The resistivity times λ is 40.9 × 10⁻¹⁶ Ω m² in the ab plane and 10.1 along c, with a harmonic mean of 20.2."]}, "run_times": {"this_property": ["r²SCAN single point with band energies, 2 runs (9 atoms, 432 k-points): 22 s (bands at 64 k-points) and 29 s (bands at 120 k-points) on 4 vCPUs (AMD EPYC).", "r²SCAN single point with band energies, 3 runs (9 atoms, 432 k-points): from 13 s (bands at 294 k-points) to 17 s (bands at 320 k-points) on 16 vCPUs (AMD EPYC), summing to 43 s.", "BoltzTraP2, band interpolation and Boltzmann transport, 3 runs (9 atoms, 8 bands): from 4 s (64 irreducible k-points) to 4 s (294 irreducible k-points) on 4 vCPUs (Intel Xeon), summing to 12 s.", "Together these used 16 vCPU-minutes."]}}